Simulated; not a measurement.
{"material": "amorphous Ge₄₀Si₁₇Se₂₈.₈S₁₄.₂", "family": "chalcogenide glasses", "design": {"Ge": 40, "As": 0, "Sb": 0, "Si": 17, "Ga": 0, "chalcogens": {"Se": 67, "S": 33}}, "nominal_atomic_percent": {"Ge": 40, "Si": 17, "Se": 28.81, "S": 14.19}, "method": "One small cell of this glass, which a learned potential quenched from the melt. r²SCAN-D3 in the DFT code relaxed the atoms without spin, in a cell whose volume the potential had set, and HSE06 was run on the result. A gap lies between a cell's highest filled and lowest empty levels at Γ. The gap without tail states leaves about four orbitals per hundred atoms out of each band. The formation energy is from the elements' crystals, with no correction. The quench is many orders of magnitude faster than any real melt's, and the glass has no hydrogen or pores, so a deposited film may be denser or lighter. This composition may crystallise or unmix when it is really melted. In tests r²SCAN-D3 lowered the potential's resting cells by 20 to 75 meV/atom, so the potential's structures are approximate.", "check_against_measurements": "None of these values has been checked against measurements.", "atoms_in_the_cell": {"Ge": 32, "S": 11, "Se": 23, "Si": 14}, "shows_crystalline_order": false, "formation_energy_ev_per_atom": -0.136, "r2scan_gap_ev": 0.587, "r2scan_gap_without_tail_states_ev": 1.51, "hse06_gap_ev": 0.793, "hse06_gap_without_tail_states_ev": 1.881, "relaxation": {"converged": true, "steps": 12, "energy_change_ev": -2.552, "largest_force_left_ev_per_angstrom": 0.044}, "structure_from_the_learned_potential": {"cubic_cell_side_angstrom": 12.885, "positions_angstrom": {"Ge": [[0.543, 11.068, 2.329], [3.365, 2.22, 5.638], [0.801, 2.897, 2.209], [11.958, 2.071, 0.605], [11.939, 8.935, 9.125], [6.549, 12.401, 1.529], [1.925, 8.479, 12.703], [0.07, 6.635, 8.429], [1.722, 11.022, 12.771], [2.762, 2.793, 0.594], [10.895, 11.089, 3.297], [4.988, 0.386, 5.794], [10.771, 12.728, 6.452], [7.998, 3.57, 11.182], [8.161, 12.453, 8.583], [10.181, 4.928, 10.458], [8.656, 6.301, 4.981], [0.34, 5.177, 3.037], [6.851, 9.155, 3.046], [3.999, 11.738, 4.059], [1.514, 1.499, 4.134], [6.506, 1.168, 12.476], [12.545, 7.558, 12.352], [2.688, 8.149, 2.252], [4.406, 9.339, 3.652], [3.104, 7.584, 10.628], [10.739, 4.246, 0.13], [2.012, 2.461, 7.653], [11.723, 6.203, 1.347], [12.566, 5.758, 10.678], [3.221, 6.585, 5.952], [2.494, 6.336, 8.408]], "S": [[7.354, 9.842, 10.472], [8.138, 7.151, 2.634], [1.676, 12.06, 4.248], [3.975, 4.7, 2.884], [0.263, 10.545, 7.918], [5.216, 5.422, 6.11], [6.816, 7.426, 8.379], [3.978, 9.448, 9.546], [2.625, 5.009, 12.683], [0.798, 8.976, 3.182], [9.868, 4.502, 4.1]], "Se": [[0.923, 2.105, 11.675], [3.976, 8.863, 5.943], [12.616, 11.504, 11.387], [9.866, 9.217, 7.818], [5.622, 12.478, 8.082], [12.144, 1.727, 5.235], [9.893, 0.339, 2.562], [11.529, 0.976, 8.726], [4.311, 0.171, 2.108], [10.913, 7.716, 4.744], [2.342, 0.193, 8.595], [9.683, 5.039, 7.947], [10.384, 9.673, 1.336], [8.367, 1.094, 10.882], [8.459, 3.847, 0.678], [6.585, 10.114, 0.877], [8.726, 1.411, 6.728], [5.256, 6.934, 11.499], [4.9, 3.147, 9.608], [8.32, 10.505, 4.511], [9.432, 7.185, 11.086], [6.803, 3.097, 3.915], [4.581, 12.795, 11.567]], "Si": [[5.799, 8.486, 9.937], [4.791, 3.907, 4.713], [2.821, 4.086, 9.142], [8.467, 8.364, 9.364], [11.616, 5.425, 4.811], [7.128, 1.15, 5.073], [4.405, 0.883, 9.569], [2.477, 6.117, 3.563], [0.219, 12.163, 9.253], [7.951, 12.529, 3.48], [11.817, 4.921, 7.147], [10.229, 7.716, 2.477], [12.556, 2.624, 7.315], [1.491, 4.264, 11.082]]}}, "structure_relaxed_by_dft": {"cubic_cell_side_angstrom": 12.885, "positions_angstrom": {"Ge": [[0.494, 10.959, 2.172], [3.284, 2.195, 5.53], [0.85, 2.837, 2.032], [12.05, 1.74, 0.429], [12.13, 9.046, 9.293], [6.703, 12.385, 1.38], [1.761, 8.473, 12.584], [0.135, 6.711, 8.332], [1.896, 11.099, 12.77], [3.09, 3.031, 0.813], [11.254, 10.792, 3.575], [4.911, 0.335, 5.727], [10.509, 12.87, 5.735], [8.185, 3.78, 11.231], [8.203, 12.776, 8.612], [10.29, 5.117, 10.461], [8.487, 6.181, 5.151], [0.262, 5.03, 3.105], [6.736, 9.112, 3.047], [4.008, 11.616, 3.984], [1.47, 1.445, 3.994], [6.41, 1.387, 12.458], [12.388, 7.57, 12.316], [2.605, 8.04, 2.147], [4.308, 9.123, 3.693], [3.117, 7.779, 10.441], [10.782, 3.981, 0.377], [2.07, 2.554, 7.653], [11.664, 6.124, 1.357], [12.651, 5.793, 10.597], [3.272, 6.487, 5.95], [2.564, 6.301, 8.368]], "S": [[7.428, 10.039, 10.46], [7.952, 7.089, 2.793], [1.689, 12.016, 4.079], [3.973, 4.762, 2.752], [0.307, 10.705, 7.895], [5.298, 5.354, 5.909], [6.883, 7.696, 8.305], [4.01, 9.634, 9.382], [2.511, 5.124, 12.774], [0.835, 8.948, 3.218], [9.676, 4.356, 4.244]], "Se": [[1.072, 2.038, 11.655], [3.937, 8.772, 5.996], [12.656, 11.612, 11.403], [10.034, 9.325, 8.003], [5.608, 12.482, 8.002], [12.181, 1.899, 5.216], [10.091, 0.242, 3.173], [11.617, 1.113, 8.845], [4.433, 0.102, 2.116], [10.793, 7.533, 4.897], [2.404, 0.27, 8.502], [9.703, 4.85, 8.087], [10.261, 9.603, 1.666], [8.394, 1.195, 10.806], [8.492, 3.646, 0.763], [6.636, 10.045, 0.881], [8.562, 1.609, 6.564], [5.226, 7.171, 11.45], [4.971, 3.09, 9.6], [7.802, 10.52, 4.71], [9.209, 7.206, 11.204], [6.643, 3.005, 3.643], [4.725, 12.648, 11.492]], "Si": [[5.833, 8.714, 9.896], [4.737, 3.86, 4.549], [2.867, 4.064, 9.274], [8.531, 8.482, 9.422], [11.504, 5.242, 4.881], [7.012, 1.148, 4.914], [4.437, 0.852, 9.596], [2.4, 6.078, 3.555], [0.256, 12.247, 9.3], [7.913, 12.437, 3.469], [11.836, 4.902, 7.26], [10.136, 7.561, 2.612], [12.608, 2.614, 7.384], [1.479, 4.212, 11.161]]}}, "run_times": ["a learned potential's quench at 0.5 K/ps in LAMMPS, 4 melts to a run, 4 runs (398 to 402 atoms): 7,090 to 9,307 s each on 4 vCPUs (AMD EPYC).", "a learned potential's quench of 6 small cells in LAMMPS (80 atoms): 375 s on 4 vCPUs (AMD EPYC).", "r²SCAN-D3 relaxation, 6 runs (79 to 81 atoms): 85 to 212 s each on 16 vCPUs (AMD EPYC, Intel Xeon).", "r²SCAN-D3 single point, 6 runs (79 to 81 atoms): 8 to 17 s each on 16 vCPUs (AMD EPYC, Intel Xeon).", "HSE06 single point, 6 runs (79 to 81 atoms): 27 to 54 s each on 16 vCPUs (AMD EPYC, Intel Xeon)."]}